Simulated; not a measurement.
{"series": "Ordered monolayers: R = 1H,1H,2H,2H-perfluorodecyl; bare monoclinic WO₃(001); 1.84 molecules per nm²", "what_changes": "the head", "about": "These values are gathered from the members' own records, and the series may have further members that aren't given here. A pair of members is compared in the methods that have both. The methods disagree on it if two put it in opposite orders, each by more than any stated margin, and it's otherwise too close to tell if one is within that margin. Signs are counted likewise. A percentage is null where the mean size is within the margin. Agreement between methods doesn't show that they're right.", "quantities": [{"quantity": "the energy of the equation, per molecule, in eV", "methods_and_checks": ["Plane-wave PAW DFT in VASP 6.6.1, at 0 K with no vibrations. rev-vdW-DF2 relaxed the structures, and r²SCAN+rVV10, optB88-vdW and BEEF-vdW are single points on those. These calculations missed our marks against measured monolayers, as their changes of work function are off by 69 to 87%, mostly too negative, and their energies are unchecked. A second, harder search of 55 random layers found a packing over 0.1 eV lower for 3 of them, by up to 0.3 eV (16%). It moved their changes of work function, which depend strongly on the packing, by about 0.14 eV (12%) on average, and by up to 1.6 eV."], "members": [{"member": "R–COOH → RCOO* + H*", "note": "Protons moved as it relaxed. In each cell the molecules have given none to the face, where by the equation they give 1. The values are of the relaxed structure.", "rev-vdW-DF2": -1.95, "r²SCAN+rVV10": -2.22, "optB88-vdW": -2.51, "BEEF-vdW": -1.64}, {"member": "R–NH₂ → RNH₂*", "rev-vdW-DF2": -2.26, "r²SCAN+rVV10": -2.53, "optB88-vdW": -2.8, "BEEF-vdW": -1.87}, {"member": "R–OH → RO* + H*", "note": "Protons moved as it relaxed. In each cell the molecules have given none to the face, where by the equation they give 1. The values are of the relaxed structure.", "rev-vdW-DF2": -1.85, "r²SCAN+rVV10": -2.11, "optB88-vdW": -2.39, "BEEF-vdW": -1.59}, {"member": "R–PO(OH)₂ → RPO₃H* + H*", "note": "Protons moved as it relaxed. In each cell the molecules have given none to the face, where by the equation they give 1. The values are of the relaxed structure.", "rev-vdW-DF2": -2.66, "r²SCAN+rVV10": -2.93, "optB88-vdW": -3.26, "BEEF-vdW": -2.31}, {"member": "R–SH → RS* + H*", "note": "Protons moved as it relaxed. In each cell the molecules have given none to the face, where by the equation they give 1. The values are of the relaxed structure.", "rev-vdW-DF2": -1.65, "r²SCAN+rVV10": -1.86, "optB88-vdW": -2.19, "BEEF-vdW": -1.38}, {"member": "R–SO₃H → RSO₃* + H*", "note": "Protons moved as it relaxed. In each cell the molecules have given none to the face, where by the equation they give 1. The values are of the relaxed structure.", "rev-vdW-DF2": -1.96, "r²SCAN+rVV10": -2.24, "optB88-vdW": -2.55, "BEEF-vdW": -1.71}], "agreement": {"margin": 0.1, "all methods": {"on_each_member's_sign": {"agree": 6, "disagree": 0}, "on_each_pair's_order": {"agree": 13, "disagree": 0, "too_close_to_tell": 2}}, "r²SCAN+rVV10 against rev-vdW-DF2": {"on_each_member's_sign": {"agree": 6, "disagree": 0}, "on_each_pair's_order": {"agree": 13, "disagree": 0, "too_close_to_tell": 2}, "mean_difference": -0.26, "mean_absolute_difference_as_percent_of_the_mean_size": 12.7, "mean_absolute_difference_in_changes_between_members_as_percent_of_their_mean_size": 6.0}, "optB88-vdW against rev-vdW-DF2": {"on_each_member's_sign": {"agree": 6, "disagree": 0}, "on_each_pair's_order": {"agree": 13, "disagree": 0, "too_close_to_tell": 2}, "mean_difference": -0.562, "mean_absolute_difference_as_percent_of_the_mean_size": 27.3, "mean_absolute_difference_in_changes_between_members_as_percent_of_their_mean_size": 7.5}, "BEEF-vdW against rev-vdW-DF2": {"on_each_member's_sign": {"agree": 6, "disagree": 0}, "on_each_pair's_order": {"agree": 13, "disagree": 0, "too_close_to_tell": 2}, "mean_difference": 0.305, "mean_absolute_difference_as_percent_of_the_mean_size": 14.8, "mean_absolute_difference_in_changes_between_members_as_percent_of_their_mean_size": 16.1}}}, {"quantity": "the change of work function, in eV", "methods_and_checks": ["Plane-wave PAW DFT in VASP 6.6.1, at 0 K with no vibrations. rev-vdW-DF2 relaxed the structures, and r²SCAN+rVV10, optB88-vdW and BEEF-vdW are single points on those. These calculations missed our marks against measured monolayers, as their changes of work function are off by 69 to 87%, mostly too negative, and their energies are unchecked. A second, harder search of 55 random layers found a packing over 0.1 eV lower for 3 of them, by up to 0.3 eV (16%). It moved their changes of work function, which depend strongly on the packing, by about 0.14 eV (12%) on average, and by up to 1.6 eV."], "members": [{"member": "R–COOH → RCOO* + H*", "note": "Protons moved as it relaxed. In each cell the molecules have given none to the face, where by the equation they give 1. The values are of the relaxed structure.", "rev-vdW-DF2": -1.02, "r²SCAN+rVV10": -1.03, "optB88-vdW": -1.02, "BEEF-vdW": -1.02}, {"member": "R–NH₂ → RNH₂*", "rev-vdW-DF2": -0.51, "r²SCAN+rVV10": -0.51, "optB88-vdW": -0.51, "BEEF-vdW": -0.5}, {"member": "R–OH → RO* + H*", "note": "Protons moved as it relaxed. In each cell the molecules have given none to the face, where by the equation they give 1. The values are of the relaxed structure.", "rev-vdW-DF2": -0.43, "r²SCAN+rVV10": -0.42, "optB88-vdW": -0.43, "BEEF-vdW": -0.41}, {"member": "R–PO(OH)₂ → RPO₃H* + H*", "note": "Protons moved as it relaxed. In each cell the molecules have given none to the face, where by the equation they give 1. The values are of the relaxed structure.", "rev-vdW-DF2": -0.62, "r²SCAN+rVV10": -0.63, "optB88-vdW": -0.63, "BEEF-vdW": -0.63}, {"member": "R–SH → RS* + H*", "note": "Protons moved as it relaxed. In each cell the molecules have given none to the face, where by the equation they give 1. The values are of the relaxed structure.", "rev-vdW-DF2": -0.51, "r²SCAN+rVV10": -0.51, "optB88-vdW": -0.51, "BEEF-vdW": -0.49}, {"member": "R–SO₃H → RSO₃* + H*", "note": "Protons moved as it relaxed. In each cell the molecules have given none to the face, where by the equation they give 1. The values are of the relaxed structure.", "rev-vdW-DF2": -0.66, "r²SCAN+rVV10": -0.67, "optB88-vdW": -0.67, "BEEF-vdW": -0.66}], "agreement": {"margin": 0.3, "all methods": {"on_each_member's_sign": {"agree": 6, "disagree": 0}, "on_each_pair's_order": {"agree": 5, "disagree": 0, "too_close_to_tell": 10}}, "r²SCAN+rVV10 against rev-vdW-DF2": {"on_each_member's_sign": {"agree": 6, "disagree": 0}, "on_each_pair's_order": {"agree": 5, "disagree": 0, "too_close_to_tell": 10}, "mean_difference": -0.00333, "mean_absolute_difference_as_percent_of_the_mean_size": 1.1, "mean_absolute_difference_in_changes_between_members_as_percent_of_their_mean_size": null}, "optB88-vdW against rev-vdW-DF2": {"on_each_member's_sign": {"agree": 6, "disagree": 0}, "on_each_pair's_order": {"agree": 5, "disagree": 0, "too_close_to_tell": 10}, "mean_difference": -0.00333, "mean_absolute_difference_as_percent_of_the_mean_size": 0.5, "mean_absolute_difference_in_changes_between_members_as_percent_of_their_mean_size": null}, "BEEF-vdW against rev-vdW-DF2": {"on_each_member's_sign": {"agree": 6, "disagree": 0}, "on_each_pair's_order": {"agree": 5, "disagree": 0, "too_close_to_tell": 10}, "mean_difference": 0.00667, "mean_absolute_difference_as_percent_of_the_mean_size": 1.6, "mean_absolute_difference_in_changes_between_members_as_percent_of_their_mean_size": null}}}]}